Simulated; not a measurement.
{"formula": "Rb4Ga2S5", "space_group": "P-1", "property": "band gap", "method": {"name": "HSE06, without phonons or spin–orbit coupling, but for the values that name the coupling", "program": "dft", "known_error": "In our tests on 150 semiconductors to which it gave 1 to 4 eV, HSE06 missed the measured gap by 0.3 eV on average, and was up to about 1 eV too narrow in ionic ones."}, "values": {"band_gap_eV": 3.78, "gap_type": "direct", "valence_top_at": "Γ", "conduction_bottom_at": "Γ", "least_direct_gap_eV": 3.78, "band_gap_with_spin_orbit_eV": 3.78}, "structure": {"cell": {"a": 7.343, "b": 9.133, "c": 10.433, "alpha": 73.46, "beta": 70, "gamma": 84.22}, "sites": [["Rb", "2i", 0.0025, 0.2864, 0.4099], ["Rb", "2i", 0.046, 0.6848, 0.0455], ["Rb", "2i", 0.2762, 0.9688, 0.1571], ["Rb", "2i", 0.3718, 0.3257, 0.5941], ["Ga", "2i", 0.382, 0.9148, 0.6632], ["Ga", "2i", 0.4653, 0.4898, 0.1582], ["S", "2i", 0.2249, 0.017, 0.8385], ["S", "2i", 0.2467, 0.5999, 0.3104], ["S", "2i", 0.2974, 0.0123, 0.4578], ["S", "2i", 0.3279, 0.6513, 0.7289], ["S", "2i", 0.3433, 0.3497, 0.0529]], "relaxed_in": "r²SCAN+rVV10", "starting_structure": "a guess, made by putting other elements into another crystal's structure, and relaxing or resizing it with learned potentials"}, "ground_state": {"method": "r²SCAN+rVV10", "program": "dft", "energy_above_hull_meV_per_atom": 4, "band_gap_eV": 3.16, "magnetic_order": "none"}, "notes_on_the_results": {"notes": ["Spin–orbit coupling doesn't change the gap in r²SCAN on this structure, and so is taken not to change HSE06's."]}, "run_times": {"this_property": ["HSE06 single point with band energies (22 atoms, 12 k-points, bands at 7 k-points): 46 s on 32 vCPUs (Intel Xeon).", "r²SCAN single point (22 atoms, 18 k-points): 17 s on 4 vCPUs (Intel Xeon).", "r²SCAN single point (22 atoms, 72 k-points): 22 s on 16 vCPUs (Intel Xeon).", "r²SCAN single point with band energies, 2 runs (22 atoms, 18 k-points): 8 s (bands at 7 k-points) and 29 s (bands at 76 k-points) on 16 vCPUs (Intel Xeon).", "r²SCAN+SOC single point with band energies (22 atoms, 18 k-points, with a search for the band edges over many further k-points): 30 s on 16 vCPUs (Intel Xeon).", "Together these used 49 vCPU-minutes.", "Of these, the runs added for a study of the band edges with spin–orbit coupling (methods run: r²SCAN, r²SCAN+SOC) used 25 vCPU-minutes.", "A calculation may also rest on runs that weren't added for it."]}}